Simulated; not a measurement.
{"formula": "SrTi2O5", "space_group": "C2", "property": "Raman spectrum", "method": {"name": "harmonic modes at Γ, from force constants, Born charges and Raman tensors by perturbation theory in r²SCAN, with Placzek's formula for a powder's areas at 532 nm and 300 K, off resonance", "program": "The DFT code, with our own scripts for the modes, their symmetries and their areas", "known_error": "In our tests on 40 insulators, half of 110 measured Raman lines were met within 1.4%, and nine in ten within 7%; the line of largest area was the one that is measured strongest in 8 of 10 crystals (whose spectra we took from memory), and no efficiency was set against a measured one."}, "notes": ["Strongest means of largest area. Widths aren't calculated, and a narrow line may stand taller.", "Only a few kinds of bond are examined in naming a mode's motion, so it may also stretch others.", "Stability away from Γ wasn't calculated.", "The remaining notes are on the crystal's structure and ground state.", "The gap in r²SCAN is typically 20 to 30% too narrow, by our tests."], "caution": "Some of these results are doubtful; see the notes after them.", "structure": {"cell": {"a": 16.694, "b": 3.867, "c": 9.293, "beta": 102.14}, "sites": [["Sr", "2a", 0, 0, 0], ["Sr", "4c", 0.1409, 0.0014, 0.5013], ["Ti", "4c", 0.0384, 0.5237, 0.7088], ["Ti", "4c", 0.162, 0.4955, 0.1957], ["Ti", "4c", 0.2068, 0.4926, 0.8715], ["O", "2b", 0, 0.4898, 0.5], ["O", "4c", 0.0356, 0.9899, 0.7093], ["O", "4c", 0.0512, 0.4913, 0.1911], ["O", "4c", 0.1095, 0.4956, 0.9291], ["O", "4c", 0.154, 0.4966, 0.6804], ["O", "4c", 0.1725, 0.9949, 0.1638], ["O", "4c", 0.202, 0.498, 0.3851], ["O", "4c", 0.2356, 0.9942, 0.8964]], "relaxed_in": "r²SCAN", "starting_structure": "a guess, made by putting other elements into another crystal's structure, and relaxing or resizing it with learned potentials"}, "values": {"lines_allowed_by_symmetry": 69, "strongest_line_cm-1": 554, "strongest_line_percent_of_area": 8, "strongest_line_efficiency_1e-9_per_cm_per_sr": 370, "total_efficiency_1e-9_per_cm_per_sr": 4400, "lines": [{"frequency_cm-1": 48, "symmetry": "B", "area_percent_of_strongest": null, "kinetic_energy_and_motion": "Sr 52%, O 26%, Ti 22%"}, {"frequency_cm-1": 60, "symmetry": "B", "area_percent_of_strongest": 11, "kinetic_energy_and_motion": "Sr 90%"}, {"frequency_cm-1": 91, "symmetry": "A", "area_percent_of_strongest": 4, "kinetic_energy_and_motion": "Sr 89%"}, {"frequency_cm-1": 94, "symmetry": "B", "area_percent_of_strongest": 3, "kinetic_energy_and_motion": "Sr 67%, Ti 18%, O 15%"}, {"frequency_cm-1": 107, "symmetry": "A", "area_percent_of_strongest": 1, "kinetic_energy_and_motion": "Sr 79%"}, {"frequency_cm-1": 110, "symmetry": "A", "area_percent_of_strongest": "<1", "kinetic_energy_and_motion": "Sr 91%"}, {"frequency_cm-1": 114, "symmetry": "B", "area_percent_of_strongest": 4, "kinetic_energy_and_motion": "Sr 83%"}, {"frequency_cm-1": 118, "symmetry": "B", "area_percent_of_strongest": 15, "kinetic_energy_and_motion": "O 62%, Sr 33%"}, {"frequency_cm-1": 123, "symmetry": "A", "area_percent_of_strongest": 9, "kinetic_energy_and_motion": "Ti 45%, O 40%"}, {"frequency_cm-1": 134, "symmetry": "A", "area_percent_of_strongest": 21, "kinetic_energy_and_motion": "Sr 46%, Ti 41%"}, {"frequency_cm-1": 145, "symmetry": "B", "area_percent_of_strongest": 12, "kinetic_energy_and_motion": "O 42%, Ti 33%, Sr 25%"}, {"frequency_cm-1": 147, "symmetry": "A", "area_percent_of_strongest": 36, "kinetic_energy_and_motion": "Ti 56%, O 26%, Sr 17%"}, {"frequency_cm-1": 152, "symmetry": "B", "area_percent_of_strongest": 13, "kinetic_energy_and_motion": "Ti 76%, O 23%"}, {"frequency_cm-1": 153, "symmetry": "B", "area_percent_of_strongest": 12, "kinetic_energy_and_motion": "O 45%, Ti 31%, Sr 23%"}, {"frequency_cm-1": 166, "symmetry": "A", "area_percent_of_strongest": 4, "kinetic_energy_and_motion": "O 59%, Ti 40%"}, {"frequency_cm-1": 172, "symmetry": "B", "area_percent_of_strongest": 9, "kinetic_energy_and_motion": "Ti 61%, Sr 20%, O 18%"}, {"frequency_cm-1": 177, "symmetry": "B", "area_percent_of_strongest": 12, "kinetic_energy_and_motion": "Ti 48%, O 40%"}, {"frequency_cm-1": 200, "symmetry": "A", "area_percent_of_strongest": "<1", "kinetic_energy_and_motion": "Ti 89%"}, {"frequency_cm-1": 202, "symmetry": "B", "area_percent_of_strongest": 6, "kinetic_energy_and_motion": "O 67%, Ti 28%"}, {"frequency_cm-1": 203, "symmetry": "A", "area_percent_of_strongest": 10, "kinetic_energy_and_motion": "O 60%, Ti 33%"}, {"frequency_cm-1": 215, "symmetry": "B", "area_percent_of_strongest": 66, "kinetic_energy_and_motion": "Ti 83%, O 16%"}, {"frequency_cm-1": 218, "symmetry": "A", "area_percent_of_strongest": 4, "kinetic_energy_and_motion": "Ti 59%, O 38%"}, {"frequency_cm-1": 226, "symmetry": "A", "area_percent_of_strongest": 16, "kinetic_energy_and_motion": "O 69%, Ti 31%"}, {"frequency_cm-1": 249, "symmetry": "B", "area_percent_of_strongest": 18, "kinetic_energy_and_motion": "O 68%, Ti 28%"}, {"frequency_cm-1": 256, "symmetry": "A", "area_percent_of_strongest": 8, "kinetic_energy_and_motion": "O 92%"}, {"frequency_cm-1": 264, "symmetry": "B", "area_percent_of_strongest": 41, "kinetic_energy_and_motion": "O 81%, Ti 18%"}, {"frequency_cm-1": 266, "symmetry": "B", "area_percent_of_strongest": 43, "kinetic_energy_and_motion": "O 85%"}, {"frequency_cm-1": 271, "symmetry": "A", "area_percent_of_strongest": 60, "kinetic_energy_and_motion": "O 68%, Ti 31%"}, {"frequency_cm-1": 279, "symmetry": "A", "area_percent_of_strongest": 86, "kinetic_energy_and_motion": "O 63%, Ti 36%"}, {"frequency_cm-1": 291, "symmetry": "B", "area_percent_of_strongest": 22, "kinetic_energy_and_motion": "O 79%, Ti 20%"}, {"frequency_cm-1": 299, "symmetry": "A", "area_percent_of_strongest": 36, "kinetic_energy_and_motion": "O 75%, Ti 24%"}, {"frequency_cm-1": 306, "symmetry": "A", "area_percent_of_strongest": 23, "kinetic_energy_and_motion": "O 84%"}, {"frequency_cm-1": 311, "symmetry": "A", "area_percent_of_strongest": 14, "kinetic_energy_and_motion": "O 91%"}, {"frequency_cm-1": 320, "symmetry": "B", "area_percent_of_strongest": 5, "kinetic_energy_and_motion": "O 85%"}, {"frequency_cm-1": 328, "symmetry": "A", "area_percent_of_strongest": 9, "kinetic_energy_and_motion": "O 83%, Ti 16%"}, {"frequency_cm-1": 330, "symmetry": "B", "area_percent_of_strongest": 31, "kinetic_energy_and_motion": "O 92%"}, {"frequency_cm-1": 335, "symmetry": "B", "area_percent_of_strongest": 5, "kinetic_energy_and_motion": "O 53%, Ti 46%"}, {"frequency_cm-1": 337, "symmetry": "A", "area_percent_of_strongest": 17, "kinetic_energy_and_motion": "O 92%"}, {"frequency_cm-1": 338, "symmetry": "B", "area_percent_of_strongest": 14, "kinetic_energy_and_motion": "O 89%"}, {"frequency_cm-1": 342, "symmetry": "A", "area_percent_of_strongest": 13, "kinetic_energy_and_motion": "O 82%, Ti 17%"}, {"frequency_cm-1": 349, "symmetry": "B", "area_percent_of_strongest": 4, "kinetic_energy_and_motion": "O 76%, Ti 23%"}, {"frequency_cm-1": 356, "symmetry": "A", "area_percent_of_strongest": 14, "kinetic_energy_and_motion": "O 58%, Ti 40%"}, {"frequency_cm-1": 368, "symmetry": "B", "area_percent_of_strongest": 3, "kinetic_energy_and_motion": "O 65%, Ti 34%"}, {"frequency_cm-1": 384, "symmetry": "A", "area_percent_of_strongest": 14, "kinetic_energy_and_motion": "O 73%, Ti 27%"}, {"frequency_cm-1": 415, "symmetry": "A", "area_percent_of_strongest": 3, "kinetic_energy_and_motion": "O 91%; stretches Ti–O"}, {"frequency_cm-1": 415, "symmetry": "B", "area_percent_of_strongest": 1, "kinetic_energy_and_motion": "O 90%"}, {"frequency_cm-1": 425, "symmetry": "A", "area_percent_of_strongest": 10, "kinetic_energy_and_motion": "O 62%, Ti 37%"}, {"frequency_cm-1": 432, "symmetry": "B", "area_percent_of_strongest": 1, "kinetic_energy_and_motion": "O 52%, Ti 45%"}, {"frequency_cm-1": 439, "symmetry": "A", "area_percent_of_strongest": 8, "kinetic_energy_and_motion": "O 74%, Ti 25%"}, {"frequency_cm-1": 456, "symmetry": "B", "area_percent_of_strongest": 23, "kinetic_energy_and_motion": "O 96%; stretches Ti–O"}, {"frequency_cm-1": 461, "symmetry": "B", "area_percent_of_strongest": "<1", "kinetic_energy_and_motion": "O 80%, Ti 19%"}, {"frequency_cm-1": 485, "symmetry": "A", "area_percent_of_strongest": 10, "kinetic_energy_and_motion": "O 83%, Ti 17%"}, {"frequency_cm-1": 490, "symmetry": "A", "area_percent_of_strongest": 26, "kinetic_energy_and_motion": "O 75%, Ti 25%"}, {"frequency_cm-1": 505, "symmetry": "B", "area_percent_of_strongest": 9, "kinetic_energy_and_motion": "O 95%; stretches Ti–O"}, {"frequency_cm-1": 524, "symmetry": "A", "area_percent_of_strongest": 16, "kinetic_energy_and_motion": "O 68%, Ti 32%; stretches Ti–O"}, {"frequency_cm-1": 537, "symmetry": "B", "area_percent_of_strongest": "<1", "kinetic_energy_and_motion": "O 96%; stretches Ti–O"}, {"frequency_cm-1": 553, "symmetry": "B", "area_percent_of_strongest": 37, "kinetic_energy_and_motion": "O 64%, Ti 36%; stretches Ti–O"}, {"frequency_cm-1": 554, "symmetry": "A", "area_percent_of_strongest": 100, "kinetic_energy_and_motion": "O 97%; stretches Ti–O"}, {"frequency_cm-1": 562, "symmetry": "A", "area_percent_of_strongest": 11, "kinetic_energy_and_motion": "O 99%; stretches Ti–O"}, {"frequency_cm-1": 608, "symmetry": "B", "area_percent_of_strongest": 42, "kinetic_energy_and_motion": "O 99%; stretches Ti–O"}, {"frequency_cm-1": 632, "symmetry": "B", "area_percent_of_strongest": 3, "kinetic_energy_and_motion": "O 85%; stretches Ti–O"}, {"frequency_cm-1": 668, "symmetry": "B", "area_percent_of_strongest": 2, "kinetic_energy_and_motion": "O 76%, Ti 24%; stretches Ti–O"}, {"frequency_cm-1": 675, "symmetry": "A", "area_percent_of_strongest": 39, "kinetic_energy_and_motion": "O 77%, Ti 23%; stretches Ti–O"}, {"frequency_cm-1": 709, "symmetry": "B", "area_percent_of_strongest": 1, "kinetic_energy_and_motion": "O 94%; stretches Ti–O"}, {"frequency_cm-1": 734, "symmetry": "A", "area_percent_of_strongest": 25, "kinetic_energy_and_motion": "O 94%; stretches Ti–O"}, {"frequency_cm-1": 771, "symmetry": "B", "area_percent_of_strongest": 1, "kinetic_energy_and_motion": "O 84%, Ti 16%; stretches Ti–O"}, {"frequency_cm-1": 798, "symmetry": "A", "area_percent_of_strongest": 12, "kinetic_energy_and_motion": "O 78%, Ti 22%; stretches Ti–O"}, {"frequency_cm-1": 838, "symmetry": "B", "area_percent_of_strongest": 1, "kinetic_energy_and_motion": "O 86%; stretches Ti–O"}, {"frequency_cm-1": 869, "symmetry": "A", "area_percent_of_strongest": 50, "kinetic_energy_and_motion": "O 80%, Ti 20%; stretches Ti–O"}], "optical_modes_by_where_symmetry_allows_them": {"Raman and infrared": "34A + 35B"}, "mean_electronic_permittivity": 4.78}, "ground_state": {"method": "r²SCAN", "program": "dft", "energy_above_hull_meV_per_atom": 11, "magnetic_order": "none"}, "notes_on_the_results": {"notes": ["Its lines under 50 cm⁻¹ aren't counted among the strongest, in the shares or in the efficiencies. They lie close to the laser's own line, and their areas go nearly as the inverse square of an unsure frequency. As calculated, and in percent of the strongest line above 50 cm⁻¹, the area is 27 at 48 cm⁻¹.", "The line at 279 cm⁻¹ is 86% as strong as the strongest, so a small error could make them change places.", "A spectrum might not resolve the strongest and the line at 553.3 cm⁻¹. As one line, they would have an efficiency of 511 × 10⁻⁹ per cm and steradian, but only vibrations that symmetry makes equal count as one line here.", "In the vibration at 554 cm⁻¹, with the largest move of an atom taken as 0.1 Å, the first-order changes of length include −0.11 to +0.11 Å for Ti–O (1.75 to 2.07 Å long, and changing most at 1.80) and −0.03 to +0.01 Å for Sr–O (2.52 to 3.01 Å long, and changing most at 3.01).", "For the three strongest lines above 50 cm⁻¹, the sites with at least 15% of the kinetic energy are: O2 (75%) in the A line at 554 cm⁻¹; O3 (28%) and Ti1 (23%) in the A line at 279 cm⁻¹; Ti3 (60%) and Ti2 (22%) in the B line at 215 cm⁻¹. An element's sites are numbered in the structure's order.", "Polar modes are given at their transverse frequencies, with only the Raman area that is scattered within about 15 cm⁻¹ of those. Their longitudinal and oblique waves scatter at other frequencies, up to 878 cm⁻¹, and are left out of the lines, the total and the shares."]}, "run_times": {"this_property": ["r²SCAN DFPT Γ-point phonons, permittivity and Born charges with their ground state (24 atoms, 36 k-points, further k-points of its own for the field's response): 99 s on 16 vCPUs (AMD EPYC).", "r²SCAN DFPT Γ-point phonons with their ground state (24 atoms, 144 k-points): 3.3 min on 16 vCPUs (AMD EPYC).", "r²SCAN DFPT Raman tensors and χ⁽²⁾ with their ground state (24 atoms, 32 k-points, 192-point k-mesh for the density and further k-points of its own for the field's response): 4.1 min on 16 vCPUs (AMD EPYC).", "Together these used 2.4 vCPU-hours."]}}